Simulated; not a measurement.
{"series": "Pairs of an interstitial H with a defect on a site of Sc in bixbyite Sc2O3, at the charge 0", "what_changes": "the partner", "about": "These values are gathered from the members' own records, and the series may have further members that aren't given here. A pair of members is compared in the methods that have both. The methods disagree on it if two put it in opposite orders, each by more than any stated margin, and it's otherwise too close to tell if one is within that margin. Signs are counted likewise. A percentage is null where the mean size is within the margin. Agreement between methods doesn't show that they're right.", "quantities": [{"quantity": "the relaxation volume, in Å³", "methods_and_checks": ["Plane-wave PAW DFT, from supercells' stresses, with each method on its own lattice. Against measurements, and as a share of their mean size, HSE06 missed the volumes of 12 dopants in Si, Ge, GaAs and diamond by 20% on average, the pressure shifts of 16 levels in Si, Ge, GaAs and InP by 19%, and the traceless dipoles of 6 defects in Si and diamond by 26%, with every clear sign right. Most of those levels' shifts are largely the band's own. No other host was checked, and so no oxide or nitride."], "members": [{"member": "Mg on a site of Sc", "HSE06": 0.0, "DD-r²SCAN": -0.3, "r²SCAN": -0.1}, {"member": "Zr on a site of Sc", "HSE06": 3.9, "DD-r²SCAN": 4.0, "r²SCAN": 4.2}, {"member": "a vacancy of Sc", "HSE06": 5.0, "DD-r²SCAN": 4.3, "r²SCAN": 4.3}], "agreement": {"margin": 0.7, "all methods": {"on_each_member's_sign": {"agree": 2, "disagree": 0, "too_close_to_tell": 1}, "on_each_pair's_order": {"agree": 2, "disagree": 0, "too_close_to_tell": 1}}, "DD-r²SCAN against HSE06": {"on_each_member's_sign": {"agree": 2, "disagree": 0, "too_close_to_tell": 1}, "on_each_pair's_order": {"agree": 2, "disagree": 0, "too_close_to_tell": 1}, "mean_difference": -0.3, "mean_absolute_difference_as_percent_of_the_mean_size": 12.4, "mean_absolute_difference_in_changes_between_members_as_percent_of_their_mean_size": 16.0}, "r²SCAN against HSE06": {"on_each_member's_sign": {"agree": 2, "disagree": 0, "too_close_to_tell": 1}, "on_each_pair's_order": {"agree": 2, "disagree": 0, "too_close_to_tell": 1}, "mean_difference": -0.167, "mean_absolute_difference_as_percent_of_the_mean_size": 12.4, "mean_absolute_difference_in_changes_between_members_as_percent_of_their_mean_size": 20.0}}}]}